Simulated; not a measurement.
{"material": "Pnma NiGe(001) on P6₃/mmc SrCuAs(10-10)", "family": "metals on semiconductors and insulators", "design": {"substrate": "SrCuAs", "film": "NiGe", "fit": 1}, "method": "One abrupt interface between two stoichiometric slabs in vacuum, at 0 K, with the film strained to the substrate. Indices are on the axes of each space group's standard setting. Each crystal was relaxed beforehand in r²SCAN+rVV10 in VASP. The learned potential PET-MAD ranked its faces and endings, and with D3 chose the arrangement, and but for magnetic metals and some other magnets set the film's thinning and inner displacements and each slab's far face, which DFT holds as they are. r²SCAN+rVV10 in our DFT code (PAW, 480 eV, dipole correction) relaxed up to 6 Å on each side of the interface, and the same atoms of each slab alone, for up to three pairs of endings. The values are those of the pair with the highest work of separation less the cost of its two cuts, which is the potential's less what the bare slabs gain in DFT. Band edges are those of the unstrained bulk crystals in HSE06, plus any spin–orbit shift from r²SCAN in VASP, lined up by the atoms' potentials in each slab's middle, and followed to the interface along any field there.", "check_against_measurements": {"summary": "The barriers were compared with published measurements on 249 pairs, whatever face was measured and with a pair's two barriers related by its measured gap, and were 0.45 eV off for electrons and 0.53 for holes (root mean square), with the largest misses on wide gaps. Their differences between two substrates under one metal beat predicting none, though for electrons only narrowly without the gaps of over 5 eV, but those between two metals on one substrate didn't: they were 0.44 eV off against 0.38, though 70% of those measured at 0.2 eV or more had the right sign. The works were compared with those of 62 pairs, mostly from liquid drops on ceramics or glass and then raised by 28% (the median by which the solid metals' calculated surface energies exceed their liquids' measured surface tensions), and were 0.76 J/m² too high on average, most of all on nitrides, SiC and diamond, and their differences were worse than predicting none (1.04 against 0.54 J/m²). The dipole is unchecked. Where two metals' barriers were calculated to differ by 0.65 eV or more, the measured difference was typically a third of that, so a ranking of metals is the calculation's, and may not hold in real contacts. The 25 electron barriers that were calculated at 0.6 eV or less, with 1.5 eV or more for holes, were 0.5 eV too low on average. About a fifth of the library was added after this comparison: most of its magnets, ordered alloys and semimetals, every crystal of over 24 atoms, and those with Pr, Nd or a noble gas. Eleven electron barriers with those metals, seven of them Cr's, were then 0.77 eV off, or 0.43 without Cr on BN, which was 2.2 eV too low. Three more were stopped unfinished.", "properties": {"electron barrier": {"bar": "missed, with an error in a change of substrate of 0.63 eV, against a bar of 0.40 and 1.31 for predicting no change", "least_change_taken_as_resolved": "0.65 eV"}, "hole barrier": {"bar": "missed, with an error in a change of substrate of 0.80 eV, against a bar of 0.40 and 1.71 for predicting no change", "least_change_taken_as_resolved": "0.8 eV"}}, "failed": {"a barrier's change between two metals on one substrate": "an error of 0.44 eV, against a bar of 0.40 and 0.38 for predicting no change", "work of separation": "an error in a change of 1.04 J/m², against a bar of 0.45 and 0.54 for predicting no change"}}, "known_limit": "Against measurements of liquid metals on crystals with a gap, this method's works of separation did worse than predicting no change. They are those of ideal, clean faces, and can be many times the measured ones, above all on diamond, SiC and nitrides.", "warnings": ["Nothing tests how far the two crystals would react in time, or whether this interface could be grown. Other faces, endings or oxygen contents can give very different values."], "caution": "Some of these results are doubtful; see the notes after them.", "substrate": {"formula": "SrCuAs", "space_group": "P6_3/mmc", "lattice_lengths_A": [4.242, 4.242, 8.512], "face": "(10-10)", "cells_in_the_ending": 1, "outer_planes_before_relaxing": "Cu, As at 1.2 Å, Sr₂ at 2.4 Å", "on_the_relaxed_bare_face": "each element's outermost atom lies at a depth of 0.0 Å for Cu, 0.8 Å for As and 2.1 Å for Sr", "hse06_gap_eV": 0.52, "r2scan_rvv10_gap_without_spin_orbit_coupling_eV": 0.11, "spin_orbit_coupling_included": true, "bare_ionisation_energy_eV": 3.52, "bare_electron_affinity_eV": 2.99}, "film": {"formula": "NiGe", "space_group": "Pnma", "lattice_lengths_A": [5.315, 3.426, 5.777], "face": "(001)", "cells_in_the_ending": 1, "outer_planes_before_relaxing": "Ge, Ni at 0.6 Å, Ni at 1.3 Å, Ge at 1.9 Å", "on_the_relaxed_bare_face": "each element's outermost atom lies at a depth of 0.0 Å for Ge and 0.8 Å for Ni", "note": "The lattice lengths are the unstrained crystal's, and the bare levels the strained film's.", "bare_work_function_eV": 4.58}, "fit": "6 cells of NiGe(001) on 3 of SrCuAs(10-10), with [1-20] along [0001], in 108.3 Å² and 204 atoms; the film is strained by +4.2% and −4.8% in the plane and +1.1% along its normal", "values": {"electron_barrier_eV": 0.63, "hole_barrier_eV": -0.1, "work_of_separation_J_per_m2": 1.4, "shortest_distance_across_A": 2.38, "interface_dipole_eV": 0.95}, "standard_errors": {"electron_barrier_eV": 0.2, "hole_barrier_eV": 0.2, "interface_dipole_eV": 0.2}, "definitions": {"electron_barrier_eV": "The substrate's conduction edge less the Fermi level.", "hole_barrier_eV": "The Fermi level less the substrate's valence edge.", "work_of_separation_J_per_m2": "The energy to part the interface into two relaxed slabs, with the film still strained.", "shortest_distance_across_A": "The shortest distance between an atom of the substrate and one of the film.", "interface_dipole_eV": "How far joining raises the film's levels against the substrate's, from where a common vacuum level puts them.", "standard_errors": "Rough allowances for tied endings, a field in a slab, charge in r²SCAN's bands or a semimetal's gap on the k-mesh. They aren't statistical, and leave out the method's own error."}, "search": ["the learned potential PET-MAD, with D3's dispersion, relaxed 32 placings, and has a work of separation of 1.49 J/m² for this one", "SrCuAs ends, before relaxing and in one cell of its face, in Cu, As at 1.2 Å, Sr₂ at 2.4 Å", "NiGe ends, before relaxing and in one cell of its face, in Ge, Ni at 0.6 Å, Ni at 1.3 Å, Ge at 1.9 Å"], "other_endings": [], "bonding": "shortest distance across 2.38 Å (Ni–Cu, the film's atom first); contacts within 1.17 times their covalent radii and 0.7 Å of both atoms' shortest: Ni–Cu 9.2 per nm² at 2.38–2.85 Å, Ge–Cu 5.5 per nm² at 2.40–2.86 Å, Ge–As 1.8 per nm² at 2.54–2.57 Å, Ni–As 0.9 per nm² at 2.62 Å, Ge–Sr 5.5 per nm² at 3.27–3.58 Å, Ni–Sr 1.8 per nm² at 3.58–3.60 Å", "structure": {"cell_A": [[0.0, 8.512, 0.0], [-12.726, 0.0, 0.0], [0.0, 0.0, 48.0]], "symbols": "Cu As Sr Sr Cu As Cu As Sr Sr Cu As Cu As Sr Sr Cu As Cu As Sr Sr Cu As Cu As Sr Sr Cu As Cu As Sr Sr As Cu Cu As Sr Sr Cu As Cu As Sr Sr Cu As Cu As Sr Sr Cu As Cu As Sr Sr Cu As Cu As Sr Sr Cu As Cu As Sr Sr As Cu Cu As Sr Sr Cu As Cu As Sr Sr Cu As Cu As Sr Sr Cu As Cu As Sr Sr Cu As Cu As Sr Sr Cu As Cu As Sr Sr As Cu Ge Ni Ni Ge Ge Ni Ni Ge Ge Ni Ni Ge Ge Ni Ni Ge Ge Ni Ni Ge Ge Ni Ni Ge Ge Ni Ni Ge Ge Ni Ni Ge Ge Ni Ni Ge Ge Ni Ni Ge Ge Ni Ni Ge Ge Ni Ni Ge Ge Ni Ni Ge Ge Ni Ni Ge Ge Ni Ni Ge Ge Ni Ni Ge Ge Ni Ni Ge Ge Ni Ni Ge Ge Ni Ni Ge Ge Ni Ni Ge Ge Ni Ni Ge Ge Ni Ni Ge Ge Ni Ni Ge Ge Ni Ni Ge", "substrate_atoms": 108, "positions_from_the_learned_potential_A": [[-6.36, 6.38, 7.12], [-8.48, 6.38, 7.95], [-6.36, 0.02, 9.22], [-6.36, 4.23, 9.22], [-4.24, 6.38, 10.39], [-4.24, 2.13, 10.34], [-6.36, 2.13, 11.61], [-6.36, 6.38, 11.6], [-8.48, 0.0, 12.83], [-8.48, 4.26, 12.83], [-6.36, 6.38, 14.06], [-6.36, 2.13, 14.06], [-8.48, 2.13, 15.28], [-8.48, 6.38, 15.28], [-6.36, 0.0, 16.5], [-6.36, 4.26, 16.5], [-4.24, 6.38, 17.73], [-4.24, 2.13, 17.73], [-6.36, 2.13, 18.95], [-6.36, 6.38, 18.95], [-8.48, 0.0, 20.18], [-8.48, 4.26, 20.18], [-6.36, 6.38, 21.4], [-6.36, 2.13, 21.4], [-8.48, 2.13, 22.63], [-8.48, 6.38, 22.63], [-6.38, 8.48, 23.86], [-6.38, 4.27, 23.86], [-4.27, 6.44, 25.08], [-4.24, 2.11, 25.03], [-6.36, 2.04, 26.14], [-6.38, 6.38, 26.31], [-8.55, 8.36, 27.73], [-8.49, 4.24, 27.7], [-6.26, 1.83, 28.48], [-6.47, 3.52, 30.03], [-2.12, 6.38, 7.12], [-4.24, 6.38, 7.95], [-2.12, 0.02, 9.22], [-2.12, 4.23, 9.22], [-0.0, 6.38, 10.39], [-12.72, 2.13, 10.34], [-2.12, 2.13, 11.61], [-2.12, 6.38, 11.6], [-4.24, 0.0, 12.83], [-4.24, 4.26, 12.83], [-2.12, 6.38, 14.06], [-2.12, 2.13, 14.06], [-4.24, 2.13, 15.28], [-4.24, 6.38, 15.28], [-2.12, 0.0, 16.5], [-2.12, 4.26, 16.5], [-0.0, 6.38, 17.73], [-0.0, 2.13, 17.73], [-2.12, 2.13, 18.95], [-2.12, 6.38, 18.95], [-4.24, 0.0, 20.18], [-4.24, 4.26, 20.18], [-2.12, 6.38, 21.4], [-2.12, 2.13, 21.4], [-4.24, 2.13, 22.63], [-4.24, 6.38, 22.63], [-2.12, 8.5, 23.84], [-2.11, 4.28, 23.84], [-12.72, 6.4, 25.07], [-12.7, 2.15, 25.07], [-2.12, 2.1, 26.1], [-2.13, 6.41, 26.26], [-4.15, 8.18, 27.95], [-4.29, 4.31, 27.33], [-2.02, 2.3, 28.43], [-4.19, 2.37, 29.52], [-10.6, 6.38, 7.12], [-0.0, 6.38, 7.95], [-10.6, 0.02, 9.22], [-10.6, 4.23, 9.22], [-8.49, 6.38, 10.39], [-8.48, 2.13, 10.34], [-10.6, 2.13, 11.61], [-10.61, 6.38, 11.6], [-12.73, 0.0, 12.83], [-12.73, 4.26, 12.83], [-10.6, 6.38, 14.06], [-10.6, 2.13, 14.06], [-12.73, 2.13, 15.28], [-12.73, 6.38, 15.28], [-10.6, 0.0, 16.5], [-10.6, 4.26, 16.5], [-8.48, 6.38, 17.73], [-8.48, 2.13, 17.73], [-10.6, 2.13, 18.95], [-10.6, 6.38, 18.95], [-12.73, 0.0, 20.18], [-12.73, 4.26, 20.18], [-10.6, 6.38, 21.4], [-10.6, 2.13, 21.4], [-12.73, 2.13, 22.63], [-12.73, 6.38, 22.63], [-10.6, 8.5, 23.86], [-10.6, 4.27, 23.88], [-8.48, 6.39, 25.11], [-8.5, 2.12, 25.08], [-10.6, 2.13, 26.25], [-10.59, 6.39, 26.29], [-0.03, 8.46, 27.59], [-12.71, 4.59, 27.69], [-10.75, 2.04, 28.6], [-0.03, 2.6, 29.89], [-3.13, 7.56, 40.88], [-5.39, 8.18, 40.32], [-3.29, 1.06, 39.82], [-0.99, 0.48, 39.26], [-4.6, 0.16, 38.15], [-2.29, 8.09, 37.53], [-0.18, 0.99, 36.95], [-2.51, 1.56, 36.29], [-3.16, 7.58, 35.25], [-5.5, 8.19, 34.57], [-3.36, 1.06, 34.04], [-1.07, 0.39, 33.5], [-4.66, 0.24, 32.26], [-2.34, 7.93, 31.79], [-0.1, 0.54, 31.34], [-2.38, 1.39, 30.77], [-9.49, 7.56, 40.88], [-11.76, 8.18, 40.32], [-9.65, 1.06, 39.82], [-7.35, 0.48, 39.26], [-10.96, 0.16, 38.15], [-8.65, 8.09, 37.53], [-6.54, 0.99, 36.95], [-8.87, 1.56, 36.29], [-9.47, 7.56, 35.25], [-11.77, 8.08, 34.52], [-9.65, 1.05, 34.08], [-7.38, 0.46, 33.22], [-10.73, 0.33, 32.2], [-8.6, 8.11, 31.4], [-6.54, 1.06, 30.94], [-8.99, 1.71, 30.41], [-5.25, 1.89, 40.88], [-7.51, 2.5, 40.32], [-5.41, 3.89, 39.82], [-3.11, 3.31, 39.26], [-6.72, 3.0, 38.15], [-4.41, 2.42, 37.53], [-2.3, 3.83, 36.95], [-4.63, 4.4, 36.29], [-5.26, 1.91, 35.27], [-7.56, 2.45, 34.58], [-5.44, 3.92, 34.06], [-3.08, 3.34, 33.46], [-6.75, 2.99, 32.41], [-4.49, 2.54, 31.88], [-2.24, 3.65, 31.14], [-4.39, 4.6, 30.6], [-11.61, 1.89, 40.88], [-1.15, 2.5, 40.32], [-11.78, 3.89, 39.82], [-9.48, 3.31, 39.26], [-0.36, 3.0, 38.15], [-10.77, 2.42, 37.53], [-8.67, 3.83, 36.95], [-10.99, 4.4, 36.29], [-11.59, 1.84, 35.26], [-1.17, 2.44, 34.62], [-11.8, 3.85, 34.05], [-9.52, 3.32, 33.38], [-0.38, 2.79, 32.37], [-10.91, 2.68, 31.62], [-8.6, 3.83, 31.22], [-10.58, 4.68, 30.29], [-7.37, 4.73, 40.88], [-9.63, 5.34, 40.32], [-7.53, 6.73, 39.82], [-5.23, 6.15, 39.26], [-8.84, 5.84, 38.15], [-6.53, 5.25, 37.53], [-4.42, 6.67, 36.95], [-6.75, 7.23, 36.29], [-7.4, 4.74, 35.24], [-9.72, 5.34, 34.54], [-7.58, 6.73, 33.98], [-5.25, 6.18, 33.39], [-8.92, 5.94, 32.18], [-6.55, 5.29, 31.7], [-4.47, 6.76, 31.17], [-6.63, 7.21, 30.38], [-1.01, 4.73, 40.88], [-3.27, 5.34, 40.32], [-1.17, 6.73, 39.82], [-11.6, 6.15, 39.26], [-2.48, 5.84, 38.15], [-0.17, 5.25, 37.53], [-10.79, 6.67, 36.95], [-0.38, 7.23, 36.29], [-0.98, 4.71, 35.27], [-3.3, 5.33, 34.59], [-1.23, 6.68, 34.07], [-11.71, 6.06, 33.26], [-2.31, 5.7, 32.18], [-12.67, 4.88, 31.4], [-11.05, 6.85, 31.14], [-0.59, 6.93, 30.39]], "relaxed_positions_A": [[-6.36, 6.38, 7.12], [-8.48, 6.38, 7.95], [-6.36, 0.02, 9.22], [-6.36, 4.23, 9.22], [-4.24, 6.38, 10.39], [-4.24, 2.13, 10.34], [-6.36, 2.13, 11.61], [-6.36, 6.38, 11.6], [-8.48, 0.0, 12.83], [-8.48, 4.26, 12.83], [-6.36, 6.38, 14.06], [-6.36, 2.13, 14.06], [-8.48, 2.13, 15.28], [-8.48, 6.38, 15.28], [-6.36, 0.0, 16.5], [-6.36, 4.26, 16.5], [-4.24, 6.38, 17.73], [-4.24, 2.13, 17.73], [-6.36, 2.13, 18.95], [-6.36, 6.38, 18.95], [-8.48, 0.0, 20.18], [-8.48, 4.26, 20.18], [-6.36, 6.38, 21.4], [-6.36, 2.13, 21.4], [-8.48, 2.13, 22.63], [-8.48, 6.38, 22.63], [-6.37, 8.48, 23.86], [-6.38, 4.27, 23.86], [-4.25, 6.45, 25.07], [-4.24, 2.11, 25.03], [-6.37, 2.05, 26.16], [-6.37, 6.4, 26.29], [-8.51, 8.35, 27.77], [-8.49, 4.28, 27.7], [-6.22, 1.87, 28.48], [-6.48, 3.51, 30.06], [-2.12, 6.38, 7.12], [-4.24, 6.38, 7.95], [-2.12, 0.02, 9.22], [-2.12, 4.23, 9.22], [-0.0, 6.38, 10.39], [-12.72, 2.13, 10.34], [-2.12, 2.13, 11.61], [-2.12, 6.38, 11.6], [-4.24, 0.0, 12.83], [-4.24, 4.26, 12.83], [-2.12, 6.38, 14.06], [-2.12, 2.13, 14.06], [-4.24, 2.13, 15.28], [-4.24, 6.38, 15.28], [-2.12, 0.0, 16.5], [-2.12, 4.26, 16.5], [0.0, 6.38, 17.73], [0.0, 2.13, 17.73], [-2.12, 2.13, 18.95], [-2.12, 6.38, 18.95], [-4.24, 0.0, 20.18], [-4.24, 4.26, 20.18], [-2.12, 6.38, 21.4], [-2.12, 2.13, 21.4], [-4.24, 2.13, 22.63], [-4.24, 6.38, 22.63], [-2.12, 8.5, 23.85], [-2.11, 4.29, 23.85], [-12.71, 6.41, 25.07], [-12.7, 2.16, 25.06], [-2.11, 2.11, 26.1], [-2.12, 6.43, 26.25], [-4.14, 8.17, 27.98], [-4.26, 4.32, 27.31], [-1.99, 2.29, 28.43], [-4.17, 2.42, 29.55], [-10.6, 6.38, 7.12], [-0.0, 6.38, 7.95], [-10.6, 0.02, 9.22], [-10.6, 4.23, 9.22], [-8.49, 6.38, 10.39], [-8.48, 2.13, 10.34], [-10.6, 2.13, 11.61], [-10.61, 6.38, 11.6], [-12.73, 0.0, 12.83], [-12.73, 4.26, 12.83], [-10.6, 6.38, 14.06], [-10.6, 2.13, 14.06], [-12.73, 2.13, 15.28], [-12.73, 6.38, 15.28], [-10.6, 0.0, 16.5], [-10.6, 4.26, 16.5], [-8.48, 6.38, 17.73], [-8.48, 2.13, 17.73], [-10.6, 2.13, 18.95], [-10.6, 6.38, 18.95], [-12.73, 0.0, 20.18], [-12.73, 4.26, 20.18], [-10.6, 6.38, 21.4], [-10.6, 2.13, 21.4], [-12.73, 2.13, 22.63], [-12.73, 6.38, 22.63], [-10.59, 8.5, 23.87], [-10.6, 4.28, 23.89], [-8.48, 6.4, 25.1], [-8.49, 2.12, 25.07], [-10.6, 2.13, 26.21], [-10.59, 6.41, 26.27], [-0.02, 8.48, 27.59], [-12.69, 4.64, 27.74], [-10.73, 2.06, 28.55], [-0.01, 2.59, 29.88], [-3.14, 7.55, 40.92], [-5.4, 8.17, 40.36], [-3.3, 1.04, 39.85], [-1.0, 0.46, 39.3], [-4.61, 0.15, 38.19], [-2.3, 8.08, 37.57], [-0.19, 0.98, 36.99], [-2.52, 1.55, 36.33], [-3.15, 7.54, 35.28], [-5.49, 8.14, 34.61], [-3.36, 1.01, 34.06], [-1.02, 0.36, 33.5], [-4.7, 0.25, 32.28], [-2.35, 7.91, 31.84], [-0.11, 0.55, 31.34], [-2.41, 1.34, 30.79], [-9.51, 7.55, 40.92], [-11.77, 8.17, 40.36], [-9.67, 1.04, 39.85], [-7.37, 0.46, 39.3], [-10.98, 0.15, 38.19], [-8.66, 8.08, 37.57], [-6.56, 0.98, 36.99], [-8.88, 1.55, 36.33], [-9.44, 7.53, 35.28], [-11.76, 8.03, 34.59], [-9.67, 1.04, 34.13], [-7.42, 0.41, 33.24], [-10.74, 0.35, 32.23], [-8.62, 8.1, 31.36], [-6.62, 1.11, 30.96], [-9.06, 1.71, 30.42], [-5.26, 1.88, 40.92], [-7.53, 2.49, 40.36], [-5.42, 3.88, 39.85], [-3.12, 3.3, 39.3], [-6.73, 2.99, 38.19], [-4.42, 2.4, 37.57], [-2.32, 3.82, 36.99], [-4.64, 4.38, 36.33], [-5.23, 1.87, 35.31], [-7.55, 2.39, 34.64], [-5.43, 3.87, 34.1], [-3.06, 3.3, 33.45], [-6.78, 2.99, 32.46], [-4.53, 2.54, 31.9], [-2.26, 3.6, 31.15], [-4.38, 4.65, 30.52], [-11.63, 1.88, 40.92], [-1.16, 2.49, 40.36], [-11.79, 3.88, 39.85], [-9.49, 3.3, 39.3], [-0.37, 2.99, 38.19], [-10.79, 2.4, 37.57], [-8.68, 3.82, 36.99], [-11.0, 4.38, 36.33], [-11.58, 1.83, 35.3], [-1.18, 2.39, 34.65], [-11.8, 3.82, 34.06], [-9.5, 3.3, 33.41], [-0.39, 2.77, 32.38], [-10.91, 2.72, 31.65], [-8.6, 3.82, 31.25], [-10.55, 4.7, 30.31], [-7.38, 4.71, 40.92], [-9.65, 5.33, 40.36], [-7.55, 6.72, 39.85], [-5.25, 6.14, 39.3], [-8.86, 5.82, 38.19], [-6.54, 5.24, 37.57], [-4.44, 6.65, 36.99], [-6.76, 7.22, 36.33], [-7.38, 4.69, 35.28], [-9.73, 5.31, 34.6], [-7.55, 6.67, 34.02], [-5.21, 6.14, 33.42], [-8.91, 5.94, 32.21], [-6.54, 5.28, 31.74], [-4.49, 6.75, 31.25], [-6.63, 7.22, 30.38], [-1.02, 4.71, 40.92], [-3.28, 5.33, 40.36], [-1.18, 6.72, 39.85], [-11.61, 6.14, 39.3], [-2.49, 5.82, 38.19], [-0.18, 5.24, 37.57], [-10.8, 6.65, 36.99], [-0.4, 7.22, 36.33], [-0.97, 4.68, 35.3], [-3.3, 5.27, 34.63], [-1.24, 6.65, 34.08], [-11.68, 6.04, 33.3], [-2.35, 5.67, 32.17], [-12.67, 4.89, 31.45], [-11.03, 6.85, 31.19], [-0.58, 6.93, 30.41]], "largest_force_eV_per_A": 0.048}, "notes_on_the_results": {"warnings": ["The Fermi level has reached r²SCAN's own valence band, whose carriers hold it back, so the barriers are less sure. The edges are read just behind the relaxed atoms.", "A negative barrier's size isn't reliable, since the edges were corrected after the charge had settled, and the k-mesh misses the band's extremum. It means that there is little or no barrier, and that the other is about the gap.", "The joined cell has rearranged, moving an atom of Cu in SrCuAs by 2.4 Å, and another search could end elsewhere.", "The crystals have begun to react or mix, and the values include that. These atoms have lost at least half of their shortest bonds to their own crystal, and are bonded to the other: 1 Cu of SrCuAs (from As to Ge)."]}, "run_times": ["structure search with the learned potential PET-MAD and D3 (204 atoms): 521 s on 16 vCPUs (AMD EPYC).", "r²SCAN+rVV10 potentials and edges of a bulk crystal in our DFT code (6 atoms): 8 s on 16 vCPUs (AMD EPYC).", "HSE06 band edges of a bulk crystal in our DFT code (6 atoms): 10 s on 16 vCPUs (AMD EPYC).", "r²SCAN+rVV10 relaxation of a slab in our DFT code, 3 runs (96 to 204 atoms): 260 to 945 s each on 16 vCPUs (AMD EPYC, Intel Xeon).", "r²SCAN+rVV10 single point of a slab in our DFT code (204 atoms): 513 s on 60 vCPUs (AMD EPYC).", "r²SCAN+rVV10 single point of a slab in our DFT code, 2 runs (96 to 108 atoms): 149 to 232 s each on 16 vCPUs (AMD EPYC)."]}